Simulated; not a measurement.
{"material": "P-6m2 WN(0001) on Pnma MgB₄(100)", "family": "metals on semiconductors and insulators", "design": {"substrate": "MgB4", "film": "WN", "fit": 1}, "method": "One abrupt interface between two stoichiometric slabs in vacuum, at 0 K, with the film strained to the substrate. Indices are on the axes of each space group's standard setting. Each crystal was relaxed beforehand in r²SCAN+rVV10 in VASP. The learned potential PET-MAD ranked its faces and endings, and with D3 chose the arrangement, and but for magnetic metals and some other magnets set the film's thinning and inner displacements and each slab's far face, which DFT holds as they are. r²SCAN+rVV10 in our DFT code (PAW, 480 eV, dipole correction) relaxed up to 6 Å on each side of the interface, and the same atoms of each slab alone, for up to three pairs of endings. The values are those of the pair with the highest work of separation less the cost of its two cuts, which is the potential's less what the bare slabs gain in DFT. Band edges are those of the unstrained bulk crystals in HSE06, plus any spin–orbit shift from r²SCAN in VASP, lined up by the atoms' potentials in each slab's middle, and followed to the interface along any field there.", "check_against_measurements": {"summary": "The barriers were compared with published measurements on 249 pairs, whatever face was measured and with a pair's two barriers related by its measured gap, and were 0.45 eV off for electrons and 0.53 for holes (root mean square), with the largest misses on wide gaps. Their differences between two substrates under one metal beat predicting none, though for electrons only narrowly without the gaps of over 5 eV, but those between two metals on one substrate didn't: they were 0.44 eV off against 0.38, though 70% of those measured at 0.2 eV or more had the right sign. The works were compared with those of 62 pairs, mostly from liquid drops on ceramics or glass and then raised by 28% (the median by which the solid metals' calculated surface energies exceed their liquids' measured surface tensions), and were 0.76 J/m² too high on average, most of all on nitrides, SiC and diamond, and their differences were worse than predicting none (1.04 against 0.54 J/m²). The dipole is unchecked. Where two metals' barriers were calculated to differ by 0.65 eV or more, the measured difference was typically a third of that, so a ranking of metals is the calculation's, and may not hold in real contacts. The 25 electron barriers that were calculated at 0.6 eV or less, with 1.5 eV or more for holes, were 0.5 eV too low on average. About a fifth of the library was added after this comparison: most of its magnets, ordered alloys and semimetals, every crystal of over 24 atoms, and those with Pr, Nd or a noble gas. Eleven electron barriers with those metals, seven of them Cr's, were then 0.77 eV off, or 0.43 without Cr on BN, which was 2.2 eV too low. Three more were stopped unfinished.", "properties": {"electron barrier": {"bar": "missed, with an error in a change of substrate of 0.63 eV, against a bar of 0.40 and 1.31 for predicting no change", "least_change_taken_as_resolved": "0.65 eV"}, "hole barrier": {"bar": "missed, with an error in a change of substrate of 0.80 eV, against a bar of 0.40 and 1.71 for predicting no change", "least_change_taken_as_resolved": "0.8 eV"}}, "failed": {"a barrier's change between two metals on one substrate": "an error of 0.44 eV, against a bar of 0.40 and 0.38 for predicting no change", "work of separation": "an error in a change of 1.04 J/m², against a bar of 0.45 and 0.54 for predicting no change"}}, "known_limit": "Against measurements of liquid metals on crystals with a gap, this method's works of separation did worse than predicting no change. They are those of ideal, clean faces, and can be many times the measured ones, above all on diamond, SiC and nitrides.", "warnings": ["Nothing tests how far the two crystals would react in time, or whether this interface could be grown. Other faces, endings or oxygen contents can give very different values."], "caution": "Some of these results are doubtful; see the notes after them.", "substrate": {"formula": "MgB4", "space_group": "Pnma", "lattice_lengths_A": [5.467, 4.377, 7.393], "face": "(100)", "cells_in_the_ending": 1, "outer_planes_before_relaxing": "MgB, B₂ at 0.5 Å, B at 1.0 Å, B at 1.3 Å", "on_the_relaxed_bare_face": "each element's outermost atom lies at a depth of 0.0 Å for B and 0.1 Å for Mg", "hse06_gap_eV": 0.67, "r2scan_rvv10_gap_without_spin_orbit_coupling_eV": 0.44, "spin_orbit_coupling_included": false, "bare_ionisation_energy_eV": 3.4, "bare_electron_affinity_eV": 2.72}, "film": {"formula": "WN", "space_group": "P-6m2", "lattice_lengths_A": [2.845, 2.845, 2.888], "face": "(0001)", "cells_in_the_ending": 1, "outer_planes_before_relaxing": "W, N at 1.4 Å, W at 2.9 Å", "on_the_relaxed_bare_face": "each element's outermost atom lies at a depth of 0.0 Å for W and 1.4 Å for N", "note": "The lattice lengths are the unstrained crystal's, and the bare levels the strained film's.", "bare_work_function_eV": 5.23}, "fit": "9 cells of WN(0001) on 2 of MgB₄(100), with [11-20] along [011], in 64.7 Å² and 232 atoms; the film is strained by +2.6% and +0.0% in the plane and −0.8% along its normal", "values": {"electron_barrier_eV": 1.02, "hole_barrier_eV": -0.35, "work_of_separation_J_per_m2": 3.85, "shortest_distance_across_A": 2.19, "interface_dipole_eV": 1.49}, "standard_errors": {"electron_barrier_eV": 0.35, "hole_barrier_eV": 0.35, "interface_dipole_eV": 0.35}, "definitions": {"electron_barrier_eV": "The substrate's conduction edge less the Fermi level.", "hole_barrier_eV": "The Fermi level less the substrate's valence edge.", "work_of_separation_J_per_m2": "The energy to part the interface into two relaxed slabs, with the film still strained.", "shortest_distance_across_A": "The shortest distance between an atom of the substrate and one of the film.", "interface_dipole_eV": "How far joining raises the film's levels against the substrate's, from where a common vacuum level puts them.", "standard_errors": "Rough allowances for tied endings, a field in a slab, charge in r²SCAN's bands or a semimetal's gap on the k-mesh. They aren't statistical, and leave out the method's own error."}, "search": ["the learned potential PET-MAD, with D3's dispersion, relaxed 32 placings of 2 pairs of endings, and has a work of separation of 3.89 J/m² for this one", "MgB₄ ends, before relaxing and in one cell of its face, in MgB, B₂ at 0.5 Å, B at 1.0 Å, B at 1.3 Å", "WN ends, before relaxing and in one cell of its face, in W, N at 1.4 Å, W at 2.9 Å"], "other_endings": ["in the same DFT with WN ending in N, W at 1.4 Å, N at 2.9 Å, which ranks 0.76 J/m² behind: electron barrier 1.22 eV, hole barrier −0.55 eV, dipole +3.10 eV and work of separation 3.09 J/m², with a bare work function of 7.05 eV for WN and N–B nearest across (its joined cell's furthest atom, of Mg, moved 1.85 Å; less sure, for charge in r²SCAN's own bands, a negative barrier, states deep in a bare slab's gap, a rearranged joined cell and a rearranged bare slab)"], "bonding": "shortest distance across 2.19 Å (W–B, the film's atom first); contacts within 1.17 times their covalent radii and 0.7 Å of both atoms' shortest: W–B 37.1 per nm² at 2.19–2.69 Å, W–Mg 10.8 per nm² at 2.65–3.00 Å", "structure": {"cell_A": [[4.377, 7.393, 0.0], [-4.377, 7.393, 0.0], [0.0, 0.0, 46.08]], "symbols": "Mg B B B B B B B B Mg Mg B B B B B B B B Mg Mg B B B B B B B B Mg Mg B B B B B B B B Mg Mg B B B B B B B B Mg Mg B B B B B B B B Mg Mg B B B B B B B B Mg Mg B B B B B B B B Mg Mg B B B B B B B B Mg Mg B B B B B B B B Mg Mg B B B B B B B B Mg Mg B B B B B B B B Mg Mg B B B B B B B B Mg Mg B B B B B B B B Mg Mg B B B B B B B B Mg Mg B B B B B B B B Mg N W N W N W N W N W N W N W N W N W N W N W N W N W N W N W N W N W N W N W N W N W N W N W N W N W N W N W N W N W N W N W N W N W N W N W N W", "substrate_atoms": 160, "positions_from_the_learned_potential_A": [[1.1, 6.39, 7.03], [1.09, 2.84, 7.03], [0.28, 4.25, 7.06], [1.9, 4.25, 7.06], [-3.28, 8.63, 7.52], [-1.1, 12.44, 7.49], [-0.26, 7.94, 8.28], [-1.93, 7.94, 8.28], [3.28, 6.38, 8.57], [-1.1, 10.11, 8.24], [1.1, 4.65, 9.33], [-3.28, 8.48, 9.34], [0.25, 6.91, 9.65], [1.93, 6.91, 9.65], [1.09, 2.53, 10.21], [3.28, 6.22, 10.42], [-0.26, 10.62, 10.94], [-1.93, 10.62, 10.94], [-1.09, 12.18, 11.39], [-1.09, 8.42, 11.44], [1.09, 6.37, 11.92], [1.09, 2.6, 11.97], [0.25, 4.16, 12.41], [1.93, 4.16, 12.41], [-3.28, 8.52, 12.89], [-1.09, 12.22, 13.21], [-0.25, 7.86, 13.68], [-1.93, 7.86, 13.68], [3.28, 6.3, 14.13], [-1.09, 10.06, 14.17], [1.09, 4.72, 14.66], [-3.28, 8.49, 14.7], [0.25, 6.93, 15.14], [1.93, 6.93, 15.14], [1.09, 2.57, 15.62], [3.28, 6.27, 15.94], [-0.25, 10.63, 16.42], [-1.93, 10.63, 16.42], [-1.09, 12.18, 16.86], [-1.09, 8.42, 16.9], [1.09, 6.37, 17.39], [1.09, 2.6, 17.43], [0.25, 4.16, 17.88], [1.93, 4.16, 17.88], [-3.28, 8.52, 18.35], [-1.09, 12.22, 18.67], [-0.25, 7.86, 19.15], [-1.93, 7.86, 19.15], [3.28, 6.3, 19.6], [-1.09, 10.06, 19.64], [1.09, 4.72, 20.12], [-3.28, 8.49, 20.17], [0.25, 6.93, 20.61], [1.93, 6.93, 20.61], [1.09, 2.57, 21.09], [3.28, 6.27, 21.41], [-0.25, 10.63, 21.88], [-1.93, 10.63, 21.88], [-1.09, 12.18, 22.33], [-1.09, 8.42, 22.37], [1.1, 6.39, 23.04], [1.09, 2.65, 22.93], [0.27, 4.2, 23.32], [1.93, 4.2, 23.32], [-3.29, 8.59, 23.83], [-1.1, 12.23, 24.09], [-0.25, 7.93, 24.7], [-1.92, 7.89, 24.59], [3.28, 6.31, 24.92], [-1.55, 10.26, 25.14], [1.09, 4.8, 27.06], [-3.28, 8.38, 25.66], [0.26, 6.7, 25.96], [1.92, 6.7, 25.96], [1.09, 2.21, 26.9], [3.4, 6.15, 26.75], [-0.35, 10.64, 27.61], [-1.95, 10.16, 27.82], [-0.55, 12.35, 27.79], [-1.05, 8.29, 27.03], [-3.28, 6.39, 7.03], [1.09, 10.24, 7.03], [0.28, 11.64, 7.06], [-2.47, 4.25, 7.06], [1.09, 8.63, 7.52], [-1.1, 5.04, 7.49], [-0.26, 0.55, 8.28], [2.45, 7.94, 8.28], [-1.1, 6.38, 8.57], [-1.1, 2.72, 8.24], [1.1, 12.04, 9.33], [1.09, 8.48, 9.34], [0.25, 14.3, 9.65], [-2.44, 6.91, 9.65], [1.09, 9.92, 10.21], [-1.1, 6.22, 10.42], [-0.26, 3.22, 10.94], [2.45, 10.62, 10.94], [-1.09, 4.79, 11.39], [3.28, 8.42, 11.44], [-3.28, 6.37, 11.92], [1.09, 10.0, 11.97], [0.25, 11.55, 12.41], [-2.44, 4.16, 12.41], [1.09, 8.52, 12.89], [-1.09, 4.82, 13.21], [-0.25, 0.46, 13.68], [2.44, 7.86, 13.68], [-1.09, 6.3, 14.13], [-1.09, 2.67, 14.17], [1.09, 12.12, 14.66], [1.09, 8.49, 14.7], [0.25, 14.32, 15.14], [-2.44, 6.93, 15.14], [1.09, 9.96, 15.62], [-1.09, 6.27, 15.94], [-0.25, 3.23, 16.42], [2.44, 10.63, 16.42], [-1.09, 4.79, 16.86], [3.28, 8.42, 16.9], [-3.28, 6.37, 17.39], [1.09, 10.0, 17.43], [0.25, 11.55, 17.88], [-2.44, 4.16, 17.88], [1.09, 8.52, 18.35], [-1.09, 4.82, 18.67], [-0.25, 0.46, 19.15], [2.44, 7.86, 19.15], [-1.09, 6.3, 19.6], [-1.09, 2.67, 19.64], [1.09, 12.12, 20.12], [1.09, 8.49, 20.17], [0.25, 14.32, 20.61], [-2.44, 6.93, 20.61], [1.09, 9.96, 21.09], [-1.09, 6.27, 21.41], [-0.25, 3.23, 21.88], [2.44, 10.63, 21.88], [-1.09, 4.79, 22.33], [3.28, 8.42, 22.37], [-3.28, 6.37, 22.94], [1.09, 10.02, 22.94], [0.26, 11.55, 23.37], [-2.45, 4.15, 23.36], [1.09, 8.63, 23.95], [-1.09, 4.84, 24.09], [-0.27, 0.5, 24.59], [2.43, 7.93, 24.69], [-1.09, 6.31, 24.92], [-0.66, 2.86, 25.14], [1.08, 11.88, 25.89], [1.09, 8.35, 25.85], [0.29, 14.17, 25.83], [-2.48, 6.77, 25.82], [1.09, 9.59, 27.34], [-1.21, 6.16, 26.75], [-0.24, 2.77, 27.81], [-1.85, 3.25, 27.61], [-1.66, 4.97, 27.79], [3.24, 8.29, 27.04], [-0.38, 12.38, 39.05], [-1.84, 11.59, 37.94], [-0.38, 12.42, 36.4], [-1.84, 11.61, 35.05], [-0.37, 12.43, 33.64], [-1.82, 11.61, 32.23], [-0.36, 12.44, 30.84], [-1.86, 11.62, 29.44], [-3.3, 7.46, 39.05], [-0.38, 14.05, 37.94], [-3.3, 7.49, 36.4], [-0.38, 14.08, 35.05], [-3.3, 7.49, 33.63], [-0.35, 14.08, 32.18], [-3.29, 7.49, 30.7], [-0.42, 14.03, 29.29], [-1.84, 9.92, 39.05], [-3.3, 9.12, 37.94], [-1.84, 9.96, 36.4], [-3.3, 9.15, 35.05], [-1.84, 9.96, 33.65], [-3.29, 9.12, 32.19], [-1.85, 9.93, 30.86], [-3.28, 9.13, 29.26], [1.08, 9.92, 39.05], [-0.38, 9.12, 37.94], [1.08, 9.96, 36.4], [-0.38, 9.15, 35.05], [1.08, 9.96, 33.64], [-0.37, 9.15, 32.21], [1.09, 9.96, 30.85], [-0.34, 9.17, 29.39], [-1.84, 4.99, 39.05], [1.08, 11.59, 37.94], [-1.84, 5.03, 36.4], [1.08, 11.61, 35.05], [-1.84, 5.04, 33.64], [1.09, 11.63, 32.15], [-1.84, 5.05, 30.84], [1.09, 11.61, 29.16], [-0.38, 7.46, 39.05], [-1.84, 6.66, 37.94], [-0.38, 7.49, 36.4], [-1.84, 6.68, 35.05], [-0.38, 7.49, 33.64], [-1.85, 6.68, 32.18], [-0.39, 7.49, 30.84], [-1.77, 6.64, 29.29], [2.54, 7.46, 39.05], [1.08, 6.66, 37.94], [2.54, 7.49, 36.4], [1.08, 6.68, 35.05], [2.54, 7.49, 33.64], [1.09, 6.69, 32.21], [2.56, 7.49, 30.85], [1.09, 6.71, 29.47], [-0.38, 2.53, 39.05], [2.54, 9.12, 37.94], [-0.38, 2.56, 36.4], [2.54, 9.15, 35.05], [-0.38, 2.56, 33.65], [2.55, 9.15, 32.21], [-0.36, 2.53, 30.86], [2.52, 9.17, 29.39], [1.08, 4.99, 39.05], [-0.38, 4.19, 37.94], [1.08, 5.03, 36.4], [-0.38, 4.22, 35.05], [1.08, 5.03, 33.64], [-0.39, 4.22, 32.23], [1.09, 5.03, 30.86], [-0.34, 4.22, 29.44]], "relaxed_positions_A": [[1.1, 6.39, 7.03], [1.09, 2.84, 7.03], [0.28, 4.25, 7.06], [1.9, 4.25, 7.06], [-3.28, 8.63, 7.52], [-1.1, 12.44, 7.49], [-0.26, 7.94, 8.28], [-1.93, 7.94, 8.28], [3.28, 6.38, 8.57], [-1.1, 10.11, 8.24], [1.1, 4.65, 9.33], [-3.28, 8.48, 9.34], [0.25, 6.91, 9.65], [1.93, 6.91, 9.65], [1.09, 2.53, 10.21], [3.28, 6.22, 10.42], [-0.26, 10.62, 10.94], [-1.93, 10.62, 10.94], [-1.09, 12.18, 11.39], [-1.09, 8.42, 11.44], [1.09, 6.37, 11.92], [1.09, 2.6, 11.97], [0.25, 4.16, 12.41], [1.93, 4.16, 12.41], [-3.28, 8.52, 12.89], [-1.09, 12.22, 13.21], [-0.25, 7.86, 13.68], [-1.93, 7.86, 13.68], [3.28, 6.3, 14.13], [-1.09, 10.06, 14.17], [1.09, 4.72, 14.66], [-3.28, 8.49, 14.7], [0.25, 6.93, 15.14], [1.93, 6.93, 15.14], [1.09, 2.57, 15.62], [3.28, 6.27, 15.94], [-0.25, 10.63, 16.42], [-1.93, 10.63, 16.42], [-1.09, 12.18, 16.86], [-1.09, 8.42, 16.9], [1.09, 6.37, 17.39], [1.09, 2.6, 17.43], [0.25, 4.16, 17.88], [1.93, 4.16, 17.88], [-3.28, 8.52, 18.35], [-1.09, 12.22, 18.67], [-0.25, 7.86, 19.15], [-1.93, 7.86, 19.15], [3.28, 6.3, 19.6], [-1.09, 10.06, 19.64], [1.09, 4.72, 20.12], [-3.28, 8.49, 20.17], [0.25, 6.93, 20.61], [1.93, 6.93, 20.61], [1.09, 2.57, 21.09], [3.28, 6.27, 21.41], [-0.25, 10.63, 21.88], [-1.93, 10.63, 21.88], [-1.09, 12.18, 22.33], [-1.09, 8.42, 22.37], [1.09, 6.37, 23.05], [1.09, 2.66, 22.92], [0.26, 4.2, 23.31], [1.93, 4.2, 23.31], [-3.28, 8.59, 23.83], [-1.09, 12.23, 24.09], [-0.24, 7.91, 24.69], [-1.93, 7.89, 24.61], [3.3, 6.3, 24.93], [-1.6, 10.29, 25.16], [1.09, 4.89, 27.15], [-3.28, 8.38, 25.66], [0.27, 6.72, 25.94], [1.92, 6.72, 25.94], [1.09, 2.27, 26.86], [3.36, 6.12, 26.74], [-0.32, 10.53, 27.54], [-1.96, 10.25, 27.75], [-0.59, 12.25, 27.71], [-1.08, 8.29, 27.05], [-3.28, 6.39, 7.03], [1.09, 10.24, 7.03], [0.28, 11.64, 7.06], [-2.47, 4.25, 7.06], [1.09, 8.63, 7.52], [-1.1, 5.04, 7.49], [-0.26, 0.55, 8.28], [2.45, 7.94, 8.28], [-1.1, 6.38, 8.57], [-1.1, 2.72, 8.24], [1.1, 12.04, 9.33], [1.09, 8.48, 9.34], [0.25, 14.3, 9.65], [-2.44, 6.91, 9.65], [1.09, 9.92, 10.21], [-1.1, 6.22, 10.42], [-0.26, 3.22, 10.94], [2.45, 10.62, 10.94], [-1.09, 4.79, 11.39], [3.28, 8.42, 11.44], [-3.28, 6.37, 11.92], [1.09, 10.0, 11.97], [0.25, 11.55, 12.41], [-2.44, 4.16, 12.41], [1.09, 8.52, 12.89], [-1.09, 4.82, 13.21], [-0.25, 0.46, 13.68], [2.44, 7.86, 13.68], [-1.09, 6.3, 14.13], [-1.09, 2.67, 14.17], [1.09, 12.12, 14.66], [1.09, 8.49, 14.7], [0.25, 14.32, 15.14], [-2.44, 6.93, 15.14], [1.09, 9.96, 15.62], [-1.09, 6.27, 15.94], [-0.25, 3.23, 16.42], [2.44, 10.63, 16.42], [-1.09, 4.79, 16.86], [3.28, 8.42, 16.9], [-3.28, 6.37, 17.39], [1.09, 10.0, 17.43], [0.25, 11.55, 17.88], [-2.44, 4.16, 17.88], [1.09, 8.52, 18.35], [-1.09, 4.82, 18.67], [-0.25, 0.46, 19.15], [2.44, 7.86, 19.15], [-1.09, 6.3, 19.6], [-1.09, 2.67, 19.64], [1.09, 12.12, 20.12], [1.09, 8.49, 20.17], [0.25, 14.32, 20.61], [-2.44, 6.93, 20.61], [1.09, 9.96, 21.09], [-1.09, 6.27, 21.41], [-0.25, 3.23, 21.88], [2.44, 10.63, 21.88], [-1.09, 4.79, 22.33], [3.28, 8.42, 22.37], [-3.28, 6.35, 22.93], [1.09, 10.02, 22.92], [0.26, 11.56, 23.33], [-2.45, 4.16, 23.33], [1.09, 8.62, 23.94], [-1.1, 4.83, 24.09], [-0.26, 0.5, 24.61], [2.43, 7.91, 24.69], [-1.11, 6.3, 24.93], [-0.59, 2.9, 25.16], [1.09, 11.89, 25.82], [1.09, 8.36, 25.83], [0.29, 14.17, 25.85], [-2.48, 6.78, 25.85], [1.09, 9.51, 27.38], [-1.18, 6.12, 26.74], [-0.23, 2.85, 27.74], [-1.87, 3.14, 27.54], [-1.6, 4.86, 27.71], [3.27, 8.29, 27.05], [-0.38, 12.33, 39.09], [-1.84, 11.53, 37.98], [-0.38, 12.37, 36.43], [-1.84, 11.56, 35.08], [-0.37, 12.39, 33.67], [-1.8, 11.57, 32.27], [-0.36, 12.41, 30.88], [-1.84, 11.57, 29.49], [-3.3, 7.4, 39.09], [-0.38, 14.0, 37.98], [-3.3, 7.44, 36.43], [-0.38, 14.02, 35.08], [-3.29, 7.44, 33.72], [-0.29, 14.05, 32.2], [-3.29, 7.4, 30.56], [-0.43, 13.95, 29.24], [-1.84, 9.87, 39.09], [-3.3, 9.07, 37.98], [-1.84, 9.9, 36.43], [-3.3, 9.1, 35.08], [-1.85, 9.9, 33.68], [-3.28, 9.0, 32.2], [-1.86, 9.9, 30.89], [-3.28, 9.12, 29.26], [1.08, 9.87, 39.09], [-0.38, 9.07, 37.98], [1.08, 9.9, 36.43], [-0.38, 9.1, 35.08], [1.08, 9.91, 33.68], [-0.37, 9.11, 32.25], [1.09, 9.96, 30.88], [-0.34, 9.13, 29.45], [-1.84, 4.94, 39.09], [1.08, 11.53, 37.98], [-1.84, 4.97, 36.43], [1.08, 11.56, 35.08], [-1.84, 4.99, 33.67], [1.09, 11.6, 32.16], [-1.83, 5.02, 30.88], [1.09, 11.49, 28.99], [-0.38, 7.4, 39.09], [-1.84, 6.6, 37.98], [-0.38, 7.44, 36.43], [-1.84, 6.63, 35.08], [-0.37, 7.44, 33.68], [-1.9, 6.66, 32.2], [-0.47, 7.47, 30.87], [-1.77, 6.56, 29.24], [2.54, 7.4, 39.09], [1.08, 6.6, 37.98], [2.54, 7.44, 36.43], [1.08, 6.63, 35.08], [2.54, 7.44, 33.68], [1.09, 6.67, 32.17], [2.65, 7.47, 30.87], [1.09, 6.66, 29.57], [-0.38, 2.47, 39.09], [2.54, 9.07, 37.98], [-0.38, 2.51, 36.43], [2.54, 9.1, 35.08], [-0.36, 2.51, 33.68], [2.55, 9.11, 32.25], [-0.33, 2.5, 30.89], [2.52, 9.13, 29.45], [1.08, 4.94, 39.09], [-0.38, 4.14, 37.98], [1.08, 4.97, 36.43], [-0.38, 4.17, 35.08], [1.09, 5.01, 33.65], [-0.39, 4.18, 32.27], [1.09, 4.95, 30.88], [-0.35, 4.17, 29.49]], "largest_force_eV_per_A": 0.066}, "notes_on_the_results": {"warnings": ["Alone, the slab of MgB₄ has states deep in its gap, as a face that isn't fully reconstructed does. Its bare levels, the dipole and the work may therefore be far from a real surface's, and so may the line-up where the crystals hardly bond.", "The Fermi level has reached r²SCAN's own valence band, whose carriers hold it back, so the barriers are less sure. The edges are read just behind the relaxed atoms.", "A negative barrier's size isn't reliable, since the edges were corrected after the charge had settled, and the k-mesh misses the band's extremum. It means that there is little or no barrier, and that the other is about the gap.", "The joined cell has rearranged, moving an atom of Mg in MgB₄ by 1.6 Å, and another search could end elsewhere.", "Alone, the slab of MgB₄ has rearranged, moving an atom of Mg by 1.6 Å, much as in the joined cell. Its bare levels are that slab's, and the work is measured against it."]}, "run_times": ["structure search with the learned potential PET-MAD and D3 (232 atoms): 580 s on 16 vCPUs (AMD EPYC).", "r²SCAN+rVV10 potentials and edges of a bulk crystal in our DFT code (20 atoms): 4 s on 16 vCPUs (AMD EPYC).", "HSE06 band edges of a bulk crystal in our DFT code (20 atoms): 6 s on 16 vCPUs (AMD EPYC).", "r²SCAN+rVV10 relaxation of a slab in our DFT code, 5 runs (72 to 232 atoms): 45 to 386 s each on 16 vCPUs (AMD EPYC).", "r²SCAN+rVV10 single point of a slab in our DFT code, 5 runs (72 to 232 atoms): 46 to 315 s each on 16 vCPUs (AMD EPYC)."]}